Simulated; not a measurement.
{"material": "Fm-3m ZrO₂(111) on P-42₁m BaS₃(100)", "family": "junctions of semiconductors and insulators", "design": {"substrate": "BaS3", "film": "ZrO2 Fm-3m", "fit": 1}, "method": "One abrupt interface between two stoichiometric slabs in vacuum, at 0 K, with the film strained to the substrate. Indices are on the axes of each space group's standard setting. Each crystal was relaxed beforehand in r²SCAN+rVV10 in VASP. The learned potential PET-MAD ranked its faces and endings, and with D3 chose the arrangement, and but for magnetic metals and some other magnets set the film's thinning and inner displacements and each slab's far face, which DFT holds as they are. r²SCAN+rVV10 in our DFT code (PAW, 480 eV, dipole correction) relaxed up to 6 Å on each side of the interface, and the same atoms of each slab alone, for up to three pairs of endings. The values are those of the pair with the highest work of separation less the cost of its two cuts, which is the potential's less what the bare slabs gain in DFT. Band edges are those of the unstrained bulk crystals in HSE06, plus any spin–orbit shift from r²SCAN in VASP, lined up by the atoms' potentials in each slab's middle, and followed to the interface along any field there.", "check_against_measurements": {"summary": "The valence offsets were compared with published measurements on 103 pairs, whatever face was measured, and the conduction offsets on 40, many of them derived from measured gaps. They were 0.91 and 0.93 eV off (root mean square). Half of the valence offsets were within 0.38 eV, but 19 missed by over 1 eV, and the worst by 3.9 eV. Sorted afterwards, those with a face that is said to be made neutral by a partly filled plane, or with a warning of a field, did no better than predicting no change, and those with a gap of over 6 eV were about 1.2 eV off. The work and the dipole are unchecked. About a fifth of the library was added after this comparison: most of its magnets, ordered alloys and semimetals, every crystal of over 24 atoms, and those with Pr, Nd or a noble gas.", "properties": {"valence offset": {"bar": "missed, with a mean error in a change of 0.92 eV, against a bar of 0.35 and 1.76 for predicting no change", "least_change_taken_as_resolved": "0.95 eV"}, "conduction offset": {"bar": "missed, with a mean error in a change of 0.70 eV, against a bar of 0.35 and 1.42 for predicting no change", "least_change_taken_as_resolved": "0.95 eV"}}}, "known_limit": "Our DFT code often warns that a k-mesh, which is shifted off Γ, lacks the crystal's symmetry. For 107 bulk crystals with that warning, the HSE06 gaps were within 0.1 eV of VASP's. Its effect on the slabs is untested.", "warnings": ["Nothing tests how far the two crystals would react in time, or whether this interface could be grown. Other faces, endings or oxygen contents can give very different values."], "substrate": {"formula": "BaS3", "space_group": "P-42_1m", "lattice_lengths_A": [6.869, 6.869, 4.164], "face": "(100)", "cells_in_the_ending": 1, "outer_planes_before_relaxing": "S, BaS at 1.2 Å, S at 2.5 Å", "on_the_relaxed_bare_face": "each element's outermost atom lies at a depth of 0.0 Å for S and 1.5 Å for Ba", "hse06_gap_eV": 2.45, "r2scan_rvv10_gap_without_spin_orbit_coupling_eV": 1.77, "spin_orbit_coupling_included": true, "bare_ionisation_energy_eV": 5.89, "bare_electron_affinity_eV": 3.44}, "film": {"formula": "ZrO2", "space_group": "Fm-3m", "lattice_lengths_A": [5.081, 5.081, 5.081], "face": "(111)", "cells_in_the_ending": 1, "outer_planes_before_relaxing": "O, Zr at 0.7 Å, O at 1.5 Å, O at 2.9 Å", "on_the_relaxed_bare_face": "each element's outermost atom lies at a depth of 0.0 Å for O and 0.8 Å for Zr", "note": "The lattice lengths are the unstrained crystal's, and the bare levels the strained film's.", "hse06_gap_eV": 5.0, "r2scan_rvv10_gap_without_spin_orbit_coupling_eV": 3.89, "spin_orbit_coupling_included": true, "bare_ionisation_energy_eV": 8.03, "bare_electron_affinity_eV": 3.04}, "fit": "8 cells of ZrO₂(111) on 3 of BaS₃(100), with [10-1] along [010], in 85.8 Å² and 240 atoms; the film is strained by +0.4% and −4.4% in the plane and +2.5% along its normal", "values": {"valence_offset_eV": -2.21, "conduction_offset_eV": 0.33, "work_of_separation_J_per_m2": 0.6, "shortest_distance_across_A": 2.43, "interface_dipole_eV": -0.06, "alignment": "straddling (type I), with the lower conduction edge in BaS₃ and the higher valence edge in BaS₃"}, "standard_errors": {}, "definitions": {"valence_offset_eV": "The film's valence edge less the substrate's.", "conduction_offset_eV": "The film's conduction edge less the substrate's.", "work_of_separation_J_per_m2": "The energy to part the interface into two relaxed slabs, with the film still strained.", "shortest_distance_across_A": "The shortest distance between an atom of the substrate and one of the film.", "interface_dipole_eV": "How far joining raises the film's levels against the substrate's, from where a common vacuum level puts them."}, "search": ["the learned potential PET-MAD, with D3's dispersion, relaxed 32 placings, and has a work of separation of 0.64 J/m² for this one", "BaS₃ ends, before relaxing and in one cell of its face, in S, BaS at 1.2 Å, S at 2.5 Å", "ZrO₂ ends, before relaxing and in one cell of its face, in O, Zr at 0.7 Å, O at 1.5 Å, O at 2.9 Å"], "other_endings": [], "bonding": "shortest distance across 2.43 Å (O–S, the film's atom first); contacts within 1.17 times their covalent radii and 0.7 Å of both atoms' shortest: Zr–S 4.7 per nm² at 2.60–2.99 Å, O–Ba 7.0 per nm² at 2.75–3.25 Å", "structure": {"cell_A": [[0.0, 6.869, 0.0], [-12.491, 0.0, 0.0], [0.0, 0.0, 56.0]], "symbols": "S Ba S S S Ba S S S Ba S S S Ba S S S Ba S S S Ba S S S Ba S S S Ba S S S Ba S S S Ba S S S Ba S S S Ba S S S Ba S S S Ba S S S Ba S S S Ba S S S Ba S S S Ba S S O Zr O O Zr O O Zr O O Zr O O Zr O O Zr O O Zr O O Zr O O Zr O O Zr O O Zr O O Zr O O Zr O O Zr O O Zr O O Zr O O Zr O O Zr O O Zr O O Zr O O Zr O O Zr O O Zr O O Zr O O Zr O O Zr O O Zr O O Zr O O Zr O O Zr O O Zr O O Zr O O Zr O O Zr O O Zr O O Zr O O Zr O O Zr O O Zr O O Zr O O Zr O O Zr O O Zr O O Zr O O Zr O O Zr O O Zr O O Zr O O Zr O O Zr O O Zr O O Zr O O Zr O O Zr O O Zr O O Zr O", "substrate_atoms": 72, "positions_from_the_learned_potential_A": [[-6.19, 1.43, 7.47], [-8.35, 3.36, 8.94], [-5.07, 0.14, 8.6], [-6.19, 5.71, 9.86], [-6.34, 2.17, 11.01], [-8.36, 6.82, 12.17], [-7.47, 3.41, 12.24], [-6.34, 4.67, 13.43], [-6.15, 1.23, 14.4], [-8.33, 3.43, 15.63], [-5.03, 0.0, 15.63], [-6.15, 5.64, 16.86], [-6.34, 2.2, 17.84], [-8.33, 0.0, 19.07], [-7.46, 3.43, 19.07], [-6.34, 4.67, 20.3], [-6.15, 1.23, 21.27], [-8.36, 3.46, 22.47], [-5.03, 6.85, 22.5], [-6.18, 5.64, 23.76], [-6.32, 2.12, 24.5], [-8.19, 0.5, 26.33], [-7.45, 3.48, 25.58], [-6.26, 4.08, 27.17], [-2.03, 1.43, 7.47], [-4.18, 3.36, 8.94], [-0.91, 0.14, 8.6], [-2.03, 5.71, 9.86], [-2.18, 2.17, 11.01], [-4.19, 6.82, 12.17], [-3.31, 3.41, 12.24], [-2.18, 4.67, 13.43], [-1.99, 1.23, 14.4], [-4.16, 3.43, 15.63], [-0.86, 0.0, 15.63], [-1.99, 5.64, 16.86], [-2.18, 2.2, 17.84], [-4.16, 0.0, 19.07], [-3.3, 3.43, 19.07], [-2.18, 4.67, 20.3], [-1.99, 1.23, 21.27], [-4.12, 3.42, 22.57], [-0.86, 6.87, 22.52], [-1.98, 5.66, 23.8], [-2.09, 2.13, 24.86], [-4.36, 0.09, 25.96], [-3.45, 3.3, 25.9], [-2.49, 4.73, 27.08], [-10.36, 1.43, 7.47], [-0.02, 3.36, 8.94], [-9.24, 0.14, 8.6], [-10.35, 5.71, 9.86], [-10.5, 2.17, 11.01], [-0.03, 6.82, 12.17], [-11.64, 3.41, 12.24], [-10.5, 4.67, 13.43], [-10.31, 1.23, 14.4], [0.0, 3.43, 15.63], [-9.19, 0.0, 15.63], [-10.31, 5.64, 16.86], [-10.5, 2.2, 17.84], [0.0, 0.0, 19.07], [-11.63, 3.43, 19.07], [-10.5, 4.67, 20.3], [-10.31, 1.23, 21.27], [-12.48, 3.42, 22.58], [-9.2, 6.86, 22.52], [-10.33, 5.67, 23.75], [-10.58, 2.1, 24.78], [-0.07, 6.78, 26.21], [-11.39, 3.52, 26.06], [-9.9, 4.79, 26.75], [-6.91, 0.79, 48.53], [-9.11, 0.79, 47.68], [-7.98, 2.51, 46.91], [-9.1, 0.79, 45.49], [-8.05, 2.51, 44.72], [-7.01, 0.79, 43.95], [-8.12, 2.51, 42.49], [-7.06, 0.79, 41.72], [-9.13, 0.79, 40.95], [-7.08, 0.79, 39.48], [-9.14, 0.79, 38.71], [-8.09, 2.51, 37.95], [-9.16, 0.79, 36.48], [-8.1, 2.51, 35.71], [-7.05, 0.79, 34.94], [-8.04, 2.42, 33.38], [-7.04, 0.78, 32.66], [-9.33, 0.77, 31.93], [-7.23, 0.85, 30.5], [-9.33, 0.81, 29.84], [-8.45, 2.25, 28.56], [-3.79, 5.94, 48.53], [-5.99, 5.94, 47.68], [-4.86, 0.79, 46.91], [-5.98, 5.94, 45.49], [-4.93, 0.79, 44.72], [-3.89, 5.94, 43.95], [-4.99, 0.79, 42.49], [-3.94, 5.94, 41.72], [-6.01, 5.94, 40.95], [-3.95, 5.94, 39.48], [-6.02, 5.94, 38.71], [-4.96, 0.79, 37.95], [-6.03, 5.94, 36.48], [-4.98, 0.79, 35.71], [-3.92, 5.94, 34.94], [-5.09, 0.7, 33.39], [-3.99, 5.9, 32.46], [-6.0, 5.83, 31.65], [-3.69, 5.97, 30.27], [-6.4, 5.92, 29.5], [-5.88, 0.61, 28.26], [-6.91, 4.23, 48.53], [-9.11, 4.23, 47.68], [-7.98, 5.94, 46.91], [-9.1, 4.23, 45.49], [-8.05, 5.94, 44.72], [-7.01, 4.23, 43.95], [-8.12, 5.94, 42.49], [-7.06, 4.23, 41.72], [-9.13, 4.23, 40.95], [-7.08, 4.23, 39.48], [-9.14, 4.23, 38.71], [-8.09, 5.94, 37.95], [-9.16, 4.23, 36.48], [-8.1, 5.94, 35.71], [-7.05, 4.23, 34.94], [-8.01, 6.02, 33.4], [-7.09, 4.2, 32.62], [-9.18, 4.25, 32.29], [-7.5, 4.1, 30.28], [-9.32, 4.16, 29.22], [-8.35, 6.09, 28.7], [-3.79, 2.51, 48.53], [-5.99, 2.51, 47.68], [-4.86, 4.23, 46.91], [-5.98, 2.51, 45.49], [-4.93, 4.22, 44.72], [-3.89, 2.51, 43.95], [-4.99, 4.23, 42.49], [-3.94, 2.51, 41.72], [-6.01, 2.51, 40.95], [-3.95, 2.51, 39.48], [-6.02, 2.51, 38.71], [-4.96, 4.23, 37.95], [-6.03, 2.51, 36.48], [-4.98, 4.23, 35.71], [-3.92, 2.51, 34.94], [-5.05, 4.29, 33.49], [-4.05, 2.49, 32.83], [-5.9, 2.6, 31.74], [-4.12, 2.14, 29.67], [-6.23, 2.46, 29.44], [-5.14, 4.3, 29.25], [-0.67, 0.79, 48.53], [-2.87, 0.79, 47.68], [-1.74, 2.51, 46.91], [-2.86, 0.79, 45.49], [-1.8, 2.51, 44.72], [-0.76, 0.79, 43.95], [-1.87, 2.51, 42.49], [-0.81, 0.79, 41.72], [-2.88, 0.79, 40.95], [-0.83, 0.79, 39.48], [-2.9, 0.79, 38.71], [-1.84, 2.51, 37.95], [-2.91, 0.79, 36.48], [-1.86, 2.51, 35.71], [-0.8, 0.79, 34.94], [-1.88, 2.54, 33.46], [-0.82, 0.81, 32.79], [-3.01, 0.92, 31.89], [-0.82, 0.74, 30.69], [-2.61, 0.73, 29.76], [-1.69, 2.47, 28.94], [-10.03, 5.94, 48.53], [-12.23, 5.94, 47.68], [-11.11, 0.79, 46.91], [-12.22, 5.94, 45.49], [-11.17, 0.79, 44.72], [-10.13, 5.94, 43.95], [-11.24, 0.79, 42.49], [-10.18, 5.94, 41.72], [-12.25, 5.94, 40.95], [-10.2, 5.94, 39.48], [-12.27, 5.94, 38.71], [-11.21, 0.79, 37.95], [-12.28, 5.94, 36.48], [-11.22, 0.79, 35.71], [-10.17, 5.94, 34.94], [-11.32, 0.84, 33.52], [-10.19, 5.92, 32.75], [-12.17, 5.93, 32.0], [-10.19, 5.77, 30.43], [-12.27, 5.91, 29.86], [-11.31, 0.84, 28.94], [-0.67, 4.23, 48.53], [-2.87, 4.23, 47.68], [-1.74, 5.94, 46.91], [-2.86, 4.23, 45.49], [-1.8, 5.94, 44.72], [-0.76, 4.23, 43.95], [-1.87, 5.94, 42.49], [-0.81, 4.23, 41.72], [-2.88, 4.23, 40.95], [-0.83, 4.23, 39.48], [-2.9, 4.23, 38.71], [-1.84, 5.94, 37.95], [-2.91, 4.23, 36.48], [-1.86, 5.94, 35.71], [-0.8, 4.23, 34.94], [-1.95, 5.91, 33.29], [-0.8, 4.23, 32.74], [-3.23, 3.99, 31.73], [-1.07, 4.38, 30.56], [-3.08, 3.98, 29.62], [-1.38, 6.41, 28.55], [-10.03, 2.51, 48.53], [-12.23, 2.51, 47.68], [-11.11, 4.23, 46.91], [-12.22, 2.51, 45.49], [-11.17, 4.22, 44.72], [-10.13, 2.51, 43.95], [-11.24, 4.23, 42.49], [-10.18, 2.51, 41.72], [-12.25, 2.51, 40.95], [-10.2, 2.51, 39.48], [-12.27, 2.51, 38.71], [-11.21, 4.23, 37.95], [-12.28, 2.51, 36.48], [-11.22, 4.23, 35.71], [-10.17, 2.51, 34.94], [-11.35, 4.2, 33.52], [-10.19, 2.54, 32.74], [-12.26, 2.56, 31.9], [-10.16, 2.67, 30.49], [-12.31, 2.54, 29.81], [-11.54, 4.19, 28.92]], "relaxed_positions_A": [[-6.19, 1.43, 7.47], [-8.35, 3.36, 8.94], [-5.07, 0.14, 8.6], [-6.19, 5.71, 9.86], [-6.34, 2.17, 11.01], [-8.36, 6.82, 12.17], [-7.47, 3.41, 12.24], [-6.34, 4.67, 13.43], [-6.15, 1.23, 14.4], [-8.33, 3.43, 15.63], [-5.03, 0.0, 15.63], [-6.15, 5.64, 16.86], [-6.34, 2.2, 17.84], [-8.33, 0.0, 19.07], [-7.46, 3.43, 19.07], [-6.34, 4.67, 20.3], [-6.15, 1.23, 21.27], [-8.37, 3.46, 22.44], [-5.06, 6.84, 22.52], [-6.22, 5.63, 23.77], [-6.34, 2.13, 24.5], [-8.21, 0.41, 26.2], [-7.51, 3.41, 25.61], [-6.29, 4.06, 27.17], [-2.03, 1.43, 7.47], [-4.18, 3.36, 8.94], [-0.91, 0.14, 8.6], [-2.03, 5.71, 9.86], [-2.18, 2.17, 11.01], [-4.19, 6.82, 12.17], [-3.31, 3.41, 12.24], [-2.18, 4.67, 13.43], [-1.99, 1.23, 14.4], [-4.16, 3.43, 15.63], [-0.86, 0.0, 15.63], [-1.99, 5.64, 16.86], [-2.18, 2.2, 17.84], [-4.16, 0.0, 19.07], [-3.3, 3.43, 19.07], [-2.18, 4.67, 20.3], [-1.99, 1.23, 21.27], [-4.14, 3.43, 22.53], [-0.87, 6.87, 22.53], [-1.99, 5.64, 23.79], [-2.11, 2.14, 24.86], [-4.33, 0.08, 25.89], [-3.49, 3.31, 25.89], [-2.51, 4.72, 27.09], [-10.36, 1.43, 7.47], [-0.02, 3.36, 8.94], [-9.24, 0.14, 8.6], [-10.35, 5.71, 9.86], [-10.5, 2.17, 11.01], [-0.03, 6.82, 12.17], [-11.64, 3.41, 12.24], [-10.5, 4.67, 13.43], [-10.31, 1.23, 14.4], [0.0, 3.43, 15.63], [-9.19, 0.0, 15.63], [-10.31, 5.64, 16.86], [-10.5, 2.2, 17.84], [0.0, 0.0, 19.07], [-11.63, 3.43, 19.07], [-10.5, 4.67, 20.3], [-10.31, 1.23, 21.27], [-12.49, 3.43, 22.54], [-9.18, 6.88, 22.52], [-10.32, 5.68, 23.76], [-10.6, 2.1, 24.78], [-0.08, 6.75, 26.13], [-11.4, 3.5, 26.07], [-9.9, 4.75, 26.78], [-6.9, 0.79, 48.55], [-9.1, 0.79, 47.7], [-7.97, 2.51, 46.93], [-9.09, 0.79, 45.51], [-8.03, 2.5, 44.74], [-6.99, 0.79, 43.97], [-8.1, 2.51, 42.5], [-7.05, 0.79, 41.74], [-9.11, 0.79, 40.97], [-7.06, 0.79, 39.5], [-9.13, 0.79, 38.73], [-8.07, 2.51, 37.96], [-9.14, 0.79, 36.49], [-8.09, 2.51, 35.72], [-7.03, 0.79, 34.96], [-8.03, 2.42, 33.4], [-7.03, 0.78, 32.65], [-9.3, 0.77, 31.94], [-7.22, 0.85, 30.51], [-9.31, 0.81, 29.83], [-8.43, 2.26, 28.59], [-3.77, 5.94, 48.55], [-5.97, 5.94, 47.7], [-4.84, 0.79, 46.93], [-5.96, 5.94, 45.51], [-4.91, 0.79, 44.74], [-3.87, 5.94, 43.97], [-4.98, 0.79, 42.5], [-3.92, 5.94, 41.74], [-5.99, 5.94, 40.97], [-3.94, 5.94, 39.5], [-6.0, 5.94, 38.73], [-4.95, 0.79, 37.96], [-6.02, 5.94, 36.49], [-4.96, 0.79, 35.72], [-3.91, 5.94, 34.96], [-5.08, 0.7, 33.42], [-3.98, 5.9, 32.45], [-5.98, 5.84, 31.65], [-3.65, 5.96, 30.29], [-6.39, 5.94, 29.5], [-5.84, 0.61, 28.28], [-6.9, 4.23, 48.55], [-9.1, 4.22, 47.7], [-7.97, 5.94, 46.93], [-9.09, 4.22, 45.51], [-8.03, 5.94, 44.74], [-6.99, 4.22, 43.97], [-8.1, 5.94, 42.5], [-7.05, 4.23, 41.74], [-9.11, 4.23, 40.97], [-7.06, 4.23, 39.5], [-9.13, 4.23, 38.73], [-8.07, 5.94, 37.96], [-9.14, 4.23, 36.49], [-8.09, 5.94, 35.72], [-7.03, 4.23, 34.96], [-7.99, 6.02, 33.42], [-7.08, 4.2, 32.6], [-9.16, 4.24, 32.3], [-7.49, 4.11, 30.31], [-9.31, 4.16, 29.24], [-8.33, 6.1, 28.71], [-3.77, 2.51, 48.55], [-5.97, 2.51, 47.7], [-4.84, 4.22, 46.93], [-5.96, 2.51, 45.51], [-4.91, 4.22, 44.74], [-3.87, 2.51, 43.97], [-4.98, 4.23, 42.5], [-3.92, 2.51, 41.74], [-5.99, 2.51, 40.97], [-3.94, 2.51, 39.5], [-6.0, 2.51, 38.73], [-4.95, 4.23, 37.96], [-6.02, 2.51, 36.49], [-4.96, 4.23, 35.72], [-3.91, 2.51, 34.96], [-5.05, 4.29, 33.51], [-4.04, 2.49, 32.84], [-5.89, 2.59, 31.76], [-4.11, 2.14, 29.68], [-6.23, 2.46, 29.42], [-5.13, 4.31, 29.29], [-0.65, 0.79, 48.55], [-2.85, 0.79, 47.7], [-1.72, 2.51, 46.93], [-2.84, 0.79, 45.51], [-1.79, 2.5, 44.74], [-0.75, 0.79, 43.97], [-1.86, 2.51, 42.5], [-0.8, 0.79, 41.74], [-2.87, 0.79, 40.97], [-0.81, 0.79, 39.5], [-2.88, 0.79, 38.73], [-1.83, 2.51, 37.96], [-2.9, 0.79, 36.49], [-1.84, 2.51, 35.72], [-0.79, 0.79, 34.96], [-1.87, 2.54, 33.49], [-0.82, 0.81, 32.79], [-3.0, 0.92, 31.9], [-0.81, 0.74, 30.7], [-2.6, 0.73, 29.74], [-1.68, 2.47, 28.96], [-10.02, 5.94, 48.55], [-12.22, 5.94, 47.7], [-11.09, 0.79, 46.93], [-12.21, 5.94, 45.51], [-11.16, 0.79, 44.74], [-10.12, 5.94, 43.97], [-11.22, 0.79, 42.5], [-10.17, 5.94, 41.74], [-12.24, 5.94, 40.97], [-10.18, 5.94, 39.5], [-12.25, 5.94, 38.73], [-11.2, 0.79, 37.96], [-12.27, 5.94, 36.49], [-11.21, 0.79, 35.72], [-10.15, 5.94, 34.96], [-11.31, 0.83, 33.54], [-10.18, 5.92, 32.74], [-12.17, 5.93, 32.0], [-10.18, 5.78, 30.45], [-12.26, 5.92, 29.85], [-11.29, 0.84, 28.96], [-0.65, 4.23, 48.55], [-2.85, 4.22, 47.7], [-1.72, 5.94, 46.93], [-2.84, 4.22, 45.51], [-1.79, 5.94, 44.74], [-0.75, 4.22, 43.97], [-1.86, 5.94, 42.5], [-0.8, 4.23, 41.74], [-2.87, 4.23, 40.97], [-0.81, 4.23, 39.5], [-2.88, 4.23, 38.73], [-1.83, 5.94, 37.96], [-2.9, 4.23, 36.49], [-1.84, 5.94, 35.72], [-0.79, 4.23, 34.96], [-1.94, 5.91, 33.32], [-0.81, 4.23, 32.72], [-3.2, 4.0, 31.76], [-1.06, 4.38, 30.56], [-3.08, 3.98, 29.62], [-1.35, 6.44, 28.55], [-10.02, 2.51, 48.55], [-12.22, 2.51, 47.7], [-11.09, 4.22, 46.93], [-12.21, 2.51, 45.51], [-11.16, 4.22, 44.74], [-10.12, 2.51, 43.97], [-11.22, 4.23, 42.5], [-10.17, 2.51, 41.74], [-12.24, 2.51, 40.97], [-10.18, 2.51, 39.5], [-12.25, 2.51, 38.73], [-11.2, 4.23, 37.96], [-12.27, 2.51, 36.49], [-11.21, 4.23, 35.72], [-10.15, 2.51, 34.96], [-11.35, 4.2, 33.54], [-10.19, 2.54, 32.73], [-12.25, 2.55, 31.91], [-10.16, 2.67, 30.52], [-12.31, 2.54, 29.8], [-11.52, 4.19, 28.94]], "largest_force_eV_per_A": 0.034}, "run_times": ["structure search with the learned potential PET-MAD and D3 (240 atoms): 704 s on 16 vCPUs (Intel Xeon).", "r²SCAN+rVV10 potentials and edges of a bulk crystal in our DFT code, 2 runs (3 to 8 atoms): 3 to 10 s each on 16 vCPUs (AMD EPYC, Intel Xeon).", "HSE06 band edges of a bulk crystal in our DFT code, 2 runs (3 to 8 atoms): 7 to 15 s each on 16 vCPUs (Intel Xeon).", "r²SCAN+rVV10 relaxation of a slab in our DFT code, 3 runs (72 to 240 atoms): 72 to 903 s each on 16 vCPUs (Intel Xeon).", "r²SCAN+rVV10 single point of a slab in our DFT code, 3 runs (72 to 240 atoms): 97 to 562 s each on 16 vCPUs (Intel Xeon)."]}